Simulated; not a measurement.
{"material": "Ibam Ba₂ZnBi₂(110) on P2₁/c XeF₃(010)", "family": "junctions of semiconductors and insulators", "design": {"substrate": "XeF3", "film": "Ba2ZnBi2", "fit": 1}, "method": "Our DFT code. r²SCAN+rVV10 with PAW at 480 eV and a dipole correction, on two stoichiometric slabs that meet at one interface, in vacuum. A metal's slab is about 12 Å thick, and another's about 18 to 22 Å, or less in the densest crystals. The learned potential PET-MAD, with D3, thins the strained film, relaxes each slab's far face, and searches the placings of a few stored endings. It moves a magnetic metal, and some other magnets, only as a whole, and those thin as a usual metal does. For up to three pairs of endings, DFT then relaxes up to 6 Å on each side of the interface, with the rest of the film rigid, and the same atoms of each slab alone. The values are those of the pair with the highest work of separation less the cost of its two cuts, which is the potential's less what the bare slabs gain in DFT. Band edges are the unstrained bulk crystals' in HSE06, plus spin–orbit shifts from r²SCAN in VASP where an element is as heavy as Cu (in a magnet, only with Se, Br, Te or I). They are lined up by the atoms' potentials in each slab's middle, and followed to the interface along any field there. Where a metal's carriers enter r²SCAN's own bands, they are read just behind the relaxed atoms. The crystals were relaxed once beforehand in VASP's r²SCAN+rVV10, and PET-MAD ranked their faces.", "check_against_measurements": {"summary": "The valence offsets were compared with published measurements on 103 pairs, whatever face was measured, and the conduction offsets on 40, many of them derived from measured gaps. They were 0.91 and 0.93 eV off (root mean square). Half of the valence offsets were within 0.38 eV, but 19 missed by over 1 eV, and the worst by 3.9 eV. Sorted afterwards, those with a face that is said to be made neutral by a partly filled plane, or with a warning of a field, did no better than predicting no change, and those with a gap of over 6 eV were about 1.2 eV off. The work and the dipole are unchecked. About a fifth of the library was added after this comparison: most of its magnets, ordered alloys and semimetals, every crystal of over 24 atoms, and those with Pr, Nd or a noble gas.", "properties": {"valence offset": {"bar": "missed, with a mean error in a change of 0.92 eV, against a bar of 0.35 and 1.76 for predicting no change", "least_change_taken_as_resolved": "0.95 eV"}, "conduction offset": {"bar": "missed, with a mean error in a change of 0.70 eV, against a bar of 0.35 and 1.42 for predicting no change", "least_change_taken_as_resolved": "0.95 eV"}}}, "known_limit": "Our DFT code often warns that a k-mesh, which is shifted off Γ, lacks the crystal's symmetry. For 107 bulk crystals with that warning, the HSE06 gaps were within 0.1 eV of VASP's. Its effect on the slabs is untested.", "no_result": "In the learned potential PET-MAD the two crystals' atoms mix at once, so the search found no abrupt interface.", "run_times": ["HSE06 band edges of a bulk crystal in our DFT code, 2 runs (10 to 16 atoms): 10 to 21 s each on 16 vCPUs (AMD EPYC).", "r²SCAN+rVV10 potentials and edges of a bulk crystal in our DFT code, 2 runs (10 to 16 atoms): 9 to 13 s each on 16 vCPUs (AMD EPYC)."]}